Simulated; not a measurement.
{"material": "P4mm PbTiO₃(100) on C2/m As₂Te₃(100)", "family": "junctions of semiconductors and insulators", "design": {"substrate": "As2Te3", "film": "PbTiO3", "fit": 1}, "method": "One abrupt interface between two stoichiometric slabs in vacuum, at 0 K, with the film strained to the substrate. Indices are on the axes of each space group's standard setting. Each crystal was relaxed beforehand in r²SCAN+rVV10 in VASP. The learned potential PET-MAD ranked its faces and endings, and with D3 chose the arrangement, and but for magnetic metals and some other magnets set the film's thinning and inner displacements and each slab's far face, which DFT holds as they are. r²SCAN+rVV10 in our DFT code (PAW, 480 eV, dipole correction) relaxed up to 6 Å on each side of the interface, and the same atoms of each slab alone, for up to three pairs of endings. The values are those of the pair with the highest work of separation less the cost of its two cuts, which is the potential's less what the bare slabs gain in DFT. Band edges are those of the unstrained bulk crystals in HSE06, plus any spin–orbit shift from r²SCAN in VASP, lined up by the atoms' potentials in each slab's middle, and followed to the interface along any field there.", "check_against_measurements": {"summary": "The valence offsets were compared with published measurements on 103 pairs, whatever face was measured, and the conduction offsets on 40, many of them derived from measured gaps. They were 0.91 and 0.93 eV off (root mean square). Half of the valence offsets were within 0.38 eV, but 19 missed by over 1 eV, and the worst by 3.9 eV. Sorted afterwards, those with a face that is said to be made neutral by a partly filled plane, or with a warning of a field, did no better than predicting no change, and those with a gap of over 6 eV were about 1.2 eV off. The work and the dipole are unchecked. About a fifth of the library was added after this comparison: most of its magnets, ordered alloys and semimetals, every crystal of over 24 atoms, and those with Pr, Nd or a noble gas.", "properties": {"valence offset": {"bar": "missed, with a mean error in a change of 0.92 eV, against a bar of 0.35 and 1.76 for predicting no change", "least_change_taken_as_resolved": "0.95 eV"}, "conduction offset": {"bar": "missed, with a mean error in a change of 0.70 eV, against a bar of 0.35 and 1.42 for predicting no change", "least_change_taken_as_resolved": "0.95 eV"}}}, "known_limit": "Our DFT code often warns that a k-mesh, which is shifted off Γ, lacks the crystal's symmetry. For 107 bulk crystals with that warning, the HSE06 gaps were within 0.1 eV of VASP's. Its effect on the slabs is untested.", "warnings": ["Spin–orbit coupling may close or invert As₂Te₃'s gap, which these edges don't allow for, so they may be out by a few tenths of an eV.", "Nothing tests how far the two crystals would react in time, or whether this interface could be grown. Other faces, endings or oxygen contents can give very different values."], "caution": "Some of these results are doubtful; see the notes after them.", "substrate": {"formula": "As2Te3", "space_group": "C2/m", "lattice_lengths_A": [14.653, 4.022, 10.022], "face": "(100)", "cells_in_the_ending": 1, "outer_planes_before_relaxing": "Te, AsTe at 1.3 Å, AsTe at 2.6 Å", "on_the_relaxed_bare_face": "each element's outermost atom lies at a depth of 0.0 Å for Te and 1.2 Å for As", "hse06_gap_eV": 0.67, "r2scan_rvv10_gap_without_spin_orbit_coupling_eV": 0.57, "spin_orbit_coupling_included": true, "bare_ionisation_energy_eV": 4.88, "bare_electron_affinity_eV": 4.22}, "film": {"formula": "PbTiO3", "space_group": "P4mm", "lattice_lengths_A": [3.895, 3.895, 4.133], "face": "(100)", "cells_in_the_ending": 1, "outer_planes_before_relaxing": "TiO₂, PbO at 1.9 Å", "on_the_relaxed_bare_face": "each element's outermost atom lies at a depth of 0.0 Å for O, 0.2 Å for Ti and 1.6 Å for Pb", "note": "The lattice lengths are the unstrained crystal's, and the bare levels the strained film's.", "hse06_gap_eV": 2.86, "r2scan_rvv10_gap_without_spin_orbit_coupling_eV": 2.0, "spin_orbit_coupling_included": true, "bare_ionisation_energy_eV": 6.22, "bare_electron_affinity_eV": 3.36}, "fit": "5 cells of PbTiO₃(100) on 2 of As₂Te₃(100), with [001] along [010], in 80.6 Å² and 205 atoms; the film is strained by +2.9% and −2.7% in the plane and −0.1% along its normal", "values": {"valence_offset_eV": -0.98, "conduction_offset_eV": 1.21, "work_of_separation_J_per_m2": 0.29, "shortest_distance_across_A": 2.99, "interface_dipole_eV": 0.36, "alignment": "straddling (type I), with the lower conduction edge in As₂Te₃ and the higher valence edge in As₂Te₃"}, "standard_errors": {}, "definitions": {"valence_offset_eV": "The film's valence edge less the substrate's.", "conduction_offset_eV": "The film's conduction edge less the substrate's.", "work_of_separation_J_per_m2": "The energy to part the interface into two relaxed slabs, with the film still strained.", "shortest_distance_across_A": "The shortest distance between an atom of the substrate and one of the film.", "interface_dipole_eV": "How far joining raises the film's levels against the substrate's, from where a common vacuum level puts them."}, "search": ["the learned potential PET-MAD, with D3's dispersion, relaxed 32 placings of 2 pairs of endings, and has a work of separation of 0.30 J/m² for this one", "As₂Te₃ ends, before relaxing and in one cell of its face, in Te, AsTe at 1.3 Å, AsTe at 2.6 Å", "PbTiO₃ ends, before relaxing and in one cell of its face, in TiO₂, PbO at 1.9 Å"], "other_endings": ["in the same DFT with PbTiO₃ ending in PbO, TiO₂ at 1.9 Å, which ranks 0.07 J/m² behind: valence offset −0.50 eV, conduction offset +1.69 eV, dipole −0.11 eV and work of separation 0.23 J/m², with a bare ionisation energy of 5.28 eV for PbTiO₃ and O–Te nearest across (its joined cell's furthest atom, of Pb, moved 0.21 Å; less sure, for a slab that may have changed form)"], "bonding": "shortest distance across 2.99 Å (Ti–Te, the film's atom first); contacts within 1.17 times their covalent radii and 0.7 Å of both atoms' shortest: Ti–Te 2.5 per nm² at 2.99–3.06 Å", "structure": {"cell_A": [[4.022, 0.0, 0.0], [0.0, 20.045, 0.0], [0.0, 0.0, 61.44]], "symbols": "Te As Te As Te Te As Te As Te Te As Te As Te Te As Te As Te Te As Te As Te Te As Te As Te Te As Te As Te Te As Te As Te Te As Te As Te Te As Te As Te Te As Te As Te Te As Te As Te Te As Te As Te Te As Te As Te Te As Te As Te Te As Te As Te Pb O Ti O O Pb O Ti O O Pb O Ti O O Pb O Ti O O Pb O Ti O O Pb O Ti O O Pb O Ti O O Pb O Ti O O Pb O Ti O O Pb O Ti O O Pb O Ti O O Pb O Ti O O Pb O Ti O O Pb O Ti O O Pb O Ti O O Pb O Ti O O Pb O Ti O O Pb O Ti O O Pb O Ti O O Pb O Ti O O Pb O Ti O O Pb O Ti O O Pb O Ti O O Pb O Ti O O Pb O Ti O O", "substrate_atoms": 80, "positions_from_the_learned_potential_A": [[2.01, 5.13, 6.53], [4.02, 6.5, 7.73], [4.01, 1.83, 7.95], [2.0, 3.48, 9.07], [2.0, 8.78, 9.38], [4.02, 5.36, 10.1], [4.01, 0.61, 10.41], [2.0, 2.27, 11.53], [2.01, 7.55, 11.7], [0.0, 8.96, 12.91], [4.02, 4.61, 13.9], [2.01, 6.02, 15.11], [2.01, 1.3, 15.28], [4.02, 2.95, 16.39], [4.02, 8.18, 16.66], [2.01, 4.8, 17.45], [2.01, 0.01, 17.72], [4.02, 1.66, 18.83], [4.02, 6.96, 19.01], [2.01, 8.37, 20.21], [2.01, 4.02, 21.2], [0.0, 5.43, 22.41], [4.02, 0.71, 22.59], [2.01, 2.36, 23.7], [2.01, 7.59, 23.97], [4.02, 4.21, 24.75], [0.0, 9.44, 25.02], [2.01, 1.07, 26.13], [2.01, 6.37, 26.31], [0.0, 7.78, 27.52], [4.02, 3.43, 28.51], [2.01, 4.8, 29.73], [2.01, 0.11, 29.95], [0.0, 1.77, 31.12], [0.02, 7.03, 31.31], [2.01, 3.63, 32.1], [2.02, 8.97, 32.28], [0.0, 0.48, 33.52], [0.03, 5.94, 33.71], [2.03, 7.44, 34.71], [2.01, 15.15, 6.53], [4.02, 16.53, 7.73], [4.01, 11.85, 7.95], [2.0, 13.51, 9.07], [2.0, 18.8, 9.38], [4.02, 15.39, 10.1], [4.01, 10.63, 10.41], [2.0, 12.29, 11.53], [2.01, 17.58, 11.7], [0.0, 18.98, 12.91], [4.02, 14.64, 13.9], [2.01, 16.04, 15.11], [2.01, 11.32, 15.28], [4.02, 12.97, 16.39], [4.02, 18.2, 16.66], [2.01, 14.82, 17.45], [2.01, 10.03, 17.72], [4.02, 11.68, 18.83], [4.02, 16.98, 19.01], [2.01, 18.39, 20.21], [2.01, 14.05, 21.2], [0.0, 15.45, 22.41], [4.02, 10.73, 22.59], [2.01, 12.38, 23.7], [2.01, 17.61, 23.97], [4.02, 14.23, 24.75], [0.0, 19.46, 25.02], [2.01, 11.09, 26.13], [2.01, 16.39, 26.31], [0.0, 17.8, 27.52], [4.02, 13.45, 28.51], [2.01, 14.86, 29.69], [2.02, 10.18, 29.8], [0.01, 11.78, 30.97], [4.02, 17.01, 31.24], [2.02, 13.61, 32.01], [2.0, 18.89, 32.32], [0.02, 10.58, 33.46], [0.0, 15.66, 33.5], [2.01, 16.97, 34.75], [3.53, 2.27, 54.85], [1.97, 3.88, 54.91], [1.74, 4.08, 53.07], [3.93, 3.85, 53.05], [1.98, 1.92, 53.05], [3.64, 2.19, 51.03], [1.97, 3.88, 51.06], [1.73, 4.1, 49.14], [3.94, 3.87, 49.14], [1.95, 1.91, 49.14], [3.63, 2.17, 47.19], [1.97, 3.89, 47.19], [1.73, 4.1, 45.25], [3.94, 3.87, 45.25], [1.95, 1.91, 45.25], [3.63, 2.17, 43.3], [1.97, 3.89, 43.3], [1.73, 4.13, 41.4], [3.93, 3.89, 41.38], [1.95, 1.9, 41.41], [3.69, 2.09, 39.52], [1.91, 3.78, 39.46], [1.73, 3.92, 37.64], [3.94, 3.88, 37.51], [1.91, 1.91, 37.34], [3.53, 6.28, 54.85], [1.97, 7.89, 54.91], [1.74, 8.09, 53.07], [3.93, 7.86, 53.05], [1.98, 5.93, 53.05], [3.64, 6.2, 51.03], [1.97, 7.89, 51.06], [1.73, 8.1, 49.14], [3.94, 7.88, 49.14], [1.95, 5.92, 49.14], [3.63, 6.17, 47.19], [1.97, 7.9, 47.19], [1.73, 8.1, 45.25], [3.94, 7.88, 45.25], [1.95, 5.92, 45.25], [3.63, 6.17, 43.3], [1.97, 7.9, 43.3], [1.73, 8.06, 41.35], [3.96, 7.96, 41.37], [1.91, 5.94, 41.38], [3.78, 6.09, 38.98], [1.95, 8.01, 39.38], [1.77, 8.24, 37.55], [3.96, 7.96, 37.45], [1.91, 5.78, 37.54], [3.53, 10.28, 54.85], [1.97, 11.9, 54.91], [1.74, 12.1, 53.07], [3.93, 11.87, 53.05], [1.98, 9.94, 53.05], [3.64, 10.21, 51.03], [1.97, 11.9, 51.06], [1.73, 12.11, 49.14], [3.94, 11.89, 49.14], [1.95, 9.93, 49.14], [3.63, 10.18, 47.19], [1.97, 11.91, 47.19], [1.73, 12.11, 45.25], [3.94, 11.89, 45.25], [1.95, 9.93, 45.25], [3.63, 10.18, 43.3], [1.97, 11.91, 43.3], [1.73, 12.12, 41.4], [3.93, 11.91, 41.36], [1.97, 9.93, 41.35], [3.68, 10.15, 39.47], [1.93, 11.92, 39.42], [1.72, 12.11, 37.61], [3.96, 12.0, 37.46], [1.91, 10.01, 37.39], [3.53, 14.29, 54.85], [1.97, 15.91, 54.91], [1.74, 16.11, 53.07], [3.93, 15.88, 53.05], [1.98, 13.95, 53.05], [3.64, 14.22, 51.03], [1.97, 15.9, 51.06], [1.73, 16.12, 49.14], [3.94, 15.9, 49.14], [1.95, 13.94, 49.14], [3.63, 14.19, 47.19], [1.97, 15.92, 47.19], [1.73, 16.12, 45.25], [3.94, 15.9, 45.25], [1.95, 13.94, 45.25], [3.63, 14.19, 43.3], [1.97, 15.92, 43.3], [1.72, 16.14, 41.38], [3.94, 15.94, 41.39], [1.93, 13.93, 41.4], [3.69, 14.15, 39.28], [1.94, 15.88, 39.44], [1.73, 16.08, 37.59], [3.95, 15.98, 37.54], [1.92, 13.96, 37.48], [3.53, 18.3, 54.85], [1.97, 19.92, 54.91], [1.74, 0.07, 53.07], [3.93, 19.89, 53.05], [1.98, 17.96, 53.05], [3.64, 18.23, 51.03], [1.97, 19.91, 51.06], [1.73, 0.09, 49.14], [3.94, 19.91, 49.14], [1.95, 17.95, 49.14], [3.63, 18.2, 47.19], [1.97, 19.93, 47.19], [1.73, 0.09, 45.25], [3.94, 19.91, 45.25], [1.95, 17.95, 45.25], [3.63, 18.2, 43.3], [1.97, 19.93, 43.3], [1.72, 0.05, 41.4], [3.94, 19.97, 41.38], [1.92, 17.97, 41.38], [3.75, 18.14, 39.17], [1.93, 0.02, 39.41], [1.75, 0.12, 37.6], [3.95, 19.93, 37.44], [1.9, 17.95, 37.65]], "relaxed_positions_A": [[2.01, 5.13, 6.53], [4.02, 6.5, 7.73], [4.01, 1.83, 7.95], [2.0, 3.48, 9.07], [2.0, 8.78, 9.38], [4.02, 5.36, 10.1], [4.01, 0.61, 10.41], [2.0, 2.27, 11.53], [2.01, 7.55, 11.7], [0.0, 8.96, 12.91], [4.02, 4.61, 13.9], [2.01, 6.02, 15.11], [2.01, 1.3, 15.28], [4.02, 2.95, 16.39], [4.02, 8.18, 16.66], [2.01, 4.8, 17.45], [2.01, 0.01, 17.72], [4.02, 1.66, 18.83], [4.02, 6.96, 19.01], [2.01, 8.37, 20.21], [2.01, 4.02, 21.2], [0.0, 5.43, 22.41], [4.02, 0.71, 22.59], [2.01, 2.36, 23.7], [2.01, 7.59, 23.97], [4.02, 4.21, 24.75], [0.0, 9.44, 25.02], [2.01, 1.07, 26.13], [2.01, 6.37, 26.31], [0.0, 7.78, 27.52], [4.02, 3.43, 28.51], [2.01, 4.82, 29.74], [2.01, 0.13, 29.91], [0.01, 1.78, 31.06], [0.01, 7.02, 31.29], [2.01, 3.6, 32.09], [2.02, 8.94, 32.25], [0.0, 0.47, 33.46], [0.03, 5.94, 33.68], [2.03, 7.45, 34.7], [2.01, 15.15, 6.53], [4.02, 16.53, 7.73], [4.01, 11.85, 7.95], [2.0, 13.51, 9.07], [2.0, 18.8, 9.38], [4.02, 15.39, 10.1], [4.01, 10.63, 10.41], [2.0, 12.29, 11.53], [2.01, 17.58, 11.7], [0.0, 18.98, 12.91], [4.02, 14.64, 13.9], [2.01, 16.04, 15.11], [2.01, 11.32, 15.28], [4.02, 12.97, 16.39], [4.02, 18.2, 16.66], [2.01, 14.82, 17.45], [2.01, 10.03, 17.72], [4.02, 11.68, 18.83], [4.02, 16.98, 19.01], [2.01, 18.39, 20.21], [2.01, 14.05, 21.2], [0.0, 15.45, 22.41], [4.02, 10.73, 22.59], [2.01, 12.38, 23.7], [2.01, 17.61, 23.97], [4.02, 14.23, 24.75], [0.0, 19.46, 25.02], [2.01, 11.09, 26.13], [2.01, 16.39, 26.31], [0.0, 17.8, 27.52], [4.02, 13.45, 28.51], [2.01, 14.85, 29.72], [2.02, 10.18, 29.78], [0.01, 11.79, 30.94], [4.02, 17.02, 31.22], [2.02, 13.57, 32.02], [2.01, 18.89, 32.28], [0.01, 10.53, 33.43], [0.01, 15.74, 33.51], [2.02, 17.07, 34.75], [3.53, 2.27, 54.86], [1.97, 3.89, 54.91], [1.73, 4.09, 53.08], [3.92, 3.86, 53.05], [1.98, 1.93, 53.05], [3.63, 2.2, 51.04], [1.96, 3.88, 51.07], [1.73, 4.1, 49.14], [3.93, 3.88, 49.15], [1.94, 1.92, 49.15], [3.63, 2.17, 47.2], [1.96, 3.9, 47.2], [1.73, 4.1, 45.25], [3.93, 3.88, 45.26], [1.94, 1.92, 45.26], [3.63, 2.17, 43.31], [1.96, 3.9, 43.31], [1.72, 4.13, 41.41], [3.93, 3.91, 41.37], [1.94, 1.91, 41.4], [3.69, 2.1, 39.48], [1.91, 3.81, 39.45], [1.73, 3.95, 37.64], [3.94, 3.9, 37.52], [1.92, 1.91, 37.38], [3.53, 6.28, 54.86], [1.97, 7.9, 54.91], [1.73, 8.1, 53.08], [3.92, 7.87, 53.05], [1.98, 5.94, 53.05], [3.63, 6.21, 51.04], [1.96, 7.89, 51.07], [1.73, 8.11, 49.14], [3.93, 7.89, 49.15], [1.94, 5.93, 49.15], [3.63, 6.18, 47.2], [1.96, 7.91, 47.2], [1.73, 8.11, 45.25], [3.93, 7.89, 45.26], [1.94, 5.93, 45.26], [3.63, 6.18, 43.31], [1.96, 7.91, 43.31], [1.72, 8.08, 41.38], [3.95, 7.97, 41.37], [1.91, 5.95, 41.38], [3.76, 6.09, 39.03], [1.95, 7.99, 39.38], [1.76, 8.22, 37.58], [3.96, 7.95, 37.44], [1.91, 5.81, 37.54], [3.53, 10.29, 54.86], [1.97, 11.91, 54.91], [1.73, 12.11, 53.08], [3.92, 11.88, 53.05], [1.98, 9.94, 53.05], [3.63, 10.22, 51.04], [1.96, 11.9, 51.07], [1.73, 12.12, 49.14], [3.93, 11.9, 49.15], [1.94, 9.94, 49.15], [3.63, 10.19, 47.2], [1.96, 11.92, 47.2], [1.73, 12.12, 45.25], [3.93, 11.9, 45.26], [1.94, 9.94, 45.26], [3.63, 10.19, 43.31], [1.96, 11.92, 43.31], [1.73, 12.13, 41.41], [3.93, 11.93, 41.36], [1.95, 9.94, 41.35], [3.68, 10.15, 39.44], [1.93, 11.94, 39.42], [1.72, 12.11, 37.61], [3.96, 11.99, 37.48], [1.92, 10.0, 37.42], [3.53, 14.3, 54.86], [1.97, 15.92, 54.91], [1.73, 16.12, 53.08], [3.92, 15.89, 53.05], [1.98, 13.95, 53.05], [3.63, 14.22, 51.04], [1.96, 15.91, 51.07], [1.73, 16.13, 49.14], [3.93, 15.9, 49.15], [1.94, 13.95, 49.15], [3.63, 14.2, 47.2], [1.96, 15.93, 47.2], [1.73, 16.13, 45.25], [3.93, 15.9, 45.26], [1.94, 13.95, 45.26], [3.63, 14.2, 43.31], [1.96, 15.93, 43.31], [1.72, 16.15, 41.4], [3.93, 15.95, 41.39], [1.92, 13.94, 41.39], [3.69, 14.14, 39.3], [1.94, 15.89, 39.44], [1.73, 16.06, 37.62], [3.95, 15.98, 37.53], [1.93, 13.96, 37.48], [3.53, 18.31, 54.86], [1.97, 19.93, 54.91], [1.73, 0.08, 53.08], [3.92, 19.89, 53.05], [1.98, 17.96, 53.05], [3.63, 18.23, 51.04], [1.96, 19.92, 51.07], [1.73, 0.09, 49.14], [3.93, 19.91, 49.15], [1.94, 17.95, 49.15], [3.63, 18.21, 47.2], [1.96, 19.93, 47.2], [1.73, 0.09, 45.25], [3.93, 19.91, 45.26], [1.94, 17.95, 45.26], [3.63, 18.21, 43.31], [1.96, 19.93, 43.31], [1.72, 0.07, 41.41], [3.93, 19.99, 41.38], [1.91, 17.98, 41.37], [3.74, 18.15, 39.17], [1.93, 0.01, 39.41], [1.75, 0.12, 37.6], [3.95, 19.93, 37.45], [1.91, 17.94, 37.62]], "largest_force_eV_per_A": 0.052}, "notes_on_the_results": {"warnings": ["In the joined cell, through much of the slab of PbTiO₃, some distances between neighbours have changed by about 0.3 Å beyond any strain, so it may no longer have the structure that is named."]}, "run_times": ["structure search with the learned potential PET-MAD and D3 (205 atoms): 569 s on 16 vCPUs (AMD EPYC).", "r²SCAN+rVV10 potentials and edges of a bulk crystal in our DFT code, 2 runs (5 to 10 atoms): 4 to 6 s each on 16 vCPUs (AMD EPYC).", "HSE06 band edges of a bulk crystal in our DFT code, 2 runs (5 to 10 atoms): 10 to 19 s each on 16 vCPUs (AMD EPYC).", "r²SCAN+rVV10 relaxation of a slab in our DFT code, 5 runs (80 to 205 atoms): 145 to 3,175 s each on 16 vCPUs (AMD EPYC, Intel Xeon).", "r²SCAN+rVV10 single point of a slab in our DFT code, 2 runs (205 atoms): 318 to 475 s each on 60 vCPUs (AMD EPYC).", "r²SCAN+rVV10 single point of a slab in our DFT code, 3 runs (80 to 125 atoms): 127 to 242 s each on 16 vCPUs (AMD EPYC, Intel Xeon)."]}